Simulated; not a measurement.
{"formula": "FrIF4", "space_group": "I4/mcm", "property": "relaxed structure and formation energy", "method": {"name": "r²SCAN", "program": "dft", "known_error": "On oxides and halides in our tests, it missed measured formation enthalpies by 0.07 eV per atom and volumes by 1% on average."}, "notes": ["A learned potential took the relaxation's first steps, and DFT finished it. No distortion of lower symmetry was looked for, except any that an order of spins or orbitals brings, so the crystal may be unstable against one.", "The values with spin–orbit coupling rest on a further run, with no atom moved. All the others leave it out.", "The hull is built from a list of measured and predicted phases of these elements, in the same method. Most of those were relaxed by a learned potential and then loosely by DFT, which in a few left the potential's cell as it was.", "The formation energy is relative to bcc Fr (a calculated form, as the solid has never been made), solid I₂ and F₂ molecules.", "Nearly all the compounds of Fr from which the hull is built are copies of like elements' compounds, so a missing competing phase is likelier than usual.", "Francium has no stable isotope, so this crystal is radioactive.", "The gap of a halide in r²SCAN is typically 25 to 35% too narrow, by our tests."], "structure": {"cell": {"a": 6.953, "c": 12.525}, "sites": [["Fr", "4a", 0, 0, 0.25], ["I", "4d", 0, 0.5, 0], ["F", "16l", 0.1461, 0.6461, 0.1154]], "relaxed_in": "r²SCAN", "before_relaxation": {"source": "a guess, made by putting other elements into another crystal's structure, with its cell estimated from like compounds, by learned potentials and a fit to DFT's volumes", "space_group": "I4/mcm", "cell": {"a": 6.856, "c": 12.744}, "sites": [["Fr", "4a", 0, 0, 0.25], ["I", "4d", 0, 0.5, 0], ["F", "16l", 0.1518, 0.6518, 0.115]]}}, "values": {"formation_energy_eV_per_atom": -2.021, "energy_above_hull_meV_per_atom": 0, "band_gap_eV": 3.56, "gap_is_direct": false, "least_direct_gap_eV": 3.64, "density_g_per_cm3": 4.67, "volume_Å3_per_atom": 25.23, "magnetic_order": "none", "formation_energy_with_spin_orbit_eV_per_atom": -2.02, "band_gap_with_spin_orbit_eV": 3.5, "least_direct_gap_with_spin_orbit_eV": 3.59, "dimensions_of_bonding": 3, "is_polar": false, "nearest_neighbours_Å": {"I–F": 2.04, "Fr–F": 3.15}, "neighbours": {"Fr": "8 F at 3.15 Å [FrF₈ square antiprism]", "I": "4 F at 2.04 Å [IF₄ square]", "F": "1 I at 2.04 Å and 2 Fr at 3.15 Å"}, "lowest_mixture_of_other_formulas": [{"formula": "Fr2IF7", "space_group": "C2/c", "share_of_atoms": 0.8, "formation_energy_eV_per_atom": -2.217, "structure_is_by_analogy": true}, {"formula": "FrI3F16", "space_group": "P-43n", "share_of_atoms": 0.133, "formation_energy_eV_per_atom": -1.85, "structure_is_by_analogy": true}, {"formula": "I2", "share_of_atoms": 0.067}], "energy_above_that_mixture_meV_per_atom": 0}, "notes_on_the_results": {"notes": ["Another structure of this formula, one built by analogy with a form of CsBrF₄, in space group Immm, lies 4 meV per atom below the crystal, which counts as a tie, and its volume is about 12% smaller.", "The relaxed crystal is itself among the listed phases, one built by analogy with a form of CsIF₄.", "No moments survive from a start with parallel spins.", "The band gap is indirect, from Γ to the zone-boundary point k = (0, 0, 1). The least direct gap lies at the zone-boundary point k = (0, 0, 1). Here k is in the reciprocal axes of the conventional cell."]}, "run_times": {"relaxation_and_ground_state": ["The learned potential PET-MAD, first guess at the structure, which DFT may not use (12 atoms): 18 s on 4 vCPUs (AMD EPYC).", "r²SCAN single point, 3 runs (12 atoms): from 5 s (3×3×3 k-mesh) to 20 s (32 k-points, spin-polarised) on 4 vCPUs (AMD EPYC), summing to 33 s.", "r²SCAN relaxation (12 atoms, 32 k-points, 7 steps): 26 s on 4 vCPUs (AMD EPYC).", "r²SCAN single point with band energies, 2 runs (12 atoms, 32 k-points): 9 s (bands at 6 k-points) and 15 s (bands at 40 k-points) on 4 vCPUs (AMD EPYC).", "r²SCAN+SOC single point with band energies (12 atoms, 3×3×3 k-mesh, bands at 8 k-points): 15 s on 16 vCPUs (AMD EPYC).", "Together these used 11 vCPU-minutes."]}}